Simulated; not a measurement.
{"formula": "Mg6ZnAl", "space_group": "P-6m2", "property": "Bader charges", "method": {"name": "r²SCAN, with Bader's analysis of an all-electron density by linearised augmented plane waves (LAPW), on the structure that was relaxed by PAW", "program": "The DFT code, after a first analysis in the DFT code", "known_error": "LAPW is used since a first analysis by PAW showed a very flat density between the atoms. There a small change of the density can create, remove or multiply the electrons outside the atoms, and the DFT code warns that even a small error or strain can change an atom's charge by over 1 e. We give no figure for LAPW's own error, and these values are for one functional, one volume and one k-mesh, and for its default basis. A larger basis can still change or remove a faint maximum."}, "notes": ["A Bader charge is not an oxidation state: in a salt it's usually smaller, and in an alloy it also counts how the atoms share the space.", "Our own script averages the atoms' charges, and gives any maximum of the density on a bond between two like atoms of a non-metal or metalloid to those atoms.", "Electrons between the atoms, as in an electride, count as an atom's unless the density has a maximum there."], "values": {"mean_charges_e": {"Mg": 1.24, "Zn": -3.49, "Al": -3.97}, "mean_basin_volumes_Å3": {"Mg": 9.4, "Zn": 49.3, "Al": 55.5}}, "structure": {"cell": {"a": 6.144, "c": 4.928}, "sites": [["Mg", "3j", 0.4973, 0.5027, 0], ["Mg", "3k", 0.8374, 0.1626, 0.5], ["Zn", "1a", 0, 0, 0], ["Al", "1d", "1/3", "2/3", 0.5]], "relaxed_in": "r²SCAN", "starting_structure": "a guess, made by putting other elements into a known structure and scaling its cell"}, "ground_state": {"method": "r²SCAN", "program": "dft", "energy_above_hull_meV_per_atom": 29, "magnetic_order": "none"}, "notes_on_the_results": {"notes": ["LAPW finds no maxima of the density that belong to no atom, but a small change of the density could create some.", "A run by PAW on the same build, with a cutoff of 700 eV, has no electrons outside the atoms, and the same charges within 0.03 e."]}, "run_times": {"this_property": ["r²SCAN single point with Bader charges (8 atoms, 640 k-points): 28 s on 4 vCPUs (AMD EPYC).", "r²SCAN all-electron LAPW single point with Bader charges (8 atoms, 640 k-points): 1.9 min on 4 vCPUs (Intel Xeon).", "r²SCAN single point with Bader charges (8 atoms, 640 k-points, 700 eV cutoff): 20 s on 4 vCPUs (Intel Xeon).", "Together these used 11 vCPU-minutes."]}}